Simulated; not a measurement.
{"reaction": "Rh(EtCp)(CO)2 + HCl → RhCl(CO)2 + EtCpH", "what": "Protolysis in the gas: the Cl of HCl takes the place of EtCp on Rh, and that leaves with its H.", "abbreviations": {"EtCpH": "1-ethylcyclopentadiene, C7H10", "EtCp": "ethylcyclopentadienyl, C7H9"}, "about": "One reaction of two uncharged molecules in the gas. The first is a precursor for atomic layer or chemical vapour deposition, a fragment of one or the product of its earlier exchanges, and the other a co-reactant, etchant, by-product or radical that it may meet. Such reactions run where doses overlap, and are only analogues of those on a surface. The reaction was listed by rule, so the same pair may react faster in another way, and its molecules may never have been made. Each is taken as a monomer, though some, such as BH3 and many of Al's, dimerise. Formulas show which atoms are joined, and no multiple bonds.", "method": {"program": "PySCF 2.15.1, in Gaussian basis sets with density fitting. Elements beyond Kr have scalar-relativistic core potentials, and lighter ones no relativity.", "search": "The learned potential OrbMol-v2 searched each molecule's shapes, conformers and spins. It sought the path from random guesses with the bonds half made, and by drawing the free molecules together, and followed each saddle down on both sides. Isomers of one complex are taken to interconvert freely.", "structures": "The lowest few forms of each molecule and the lowest path's saddles were relaxed in ωB97X-D3(BJ), in def2-TZVP with def2-SVP on C and H. So were that path's intermediates, and the reactants' complex and the deepest one where the potential binds them by over 34 kJ/mol, in one whole spin. That functional also gave the harmonic vibrations (by finite differences), the dipoles, the Mayer bond orders and the Hirshfeld charges, whose free atoms are spherical, spin-restricted Hartree–Fock ones.", "energies": "Single points on those structures in def2-TZVPD, with no counterpoise correction. ωB97M-V is the main method, and each molecule has the spin that is lowest in it. Open shells are unrestricted, and so is a singlet saddle, pair's complex or molecule with a partly filled d shell, where ωB97X-D3(BJ) finds that lower. Those states were tested for stability only in that functional, from which the others start. The d⁰ molecules of Cr, Ru and Os were tested too, unless a doubt says otherwise, but are taken as open shells only where all four functionals prefer that by 8 kJ/mol or more, since exact exchange favours it. Other singlet molecules are restricted and untested. r²SCAN has no exact exchange, and usually puts barriers too low. Spin–orbit coupling is left out, but for the levels of free O, OH and halogen atoms, which are from separate first-order PBE0 runs in our DFT code.", "thermal_terms": "Ideal gases at 1 bar, of rigid rotors with unscaled harmonic vibrations, each in one conformer. The entropy of modes under about 100 cm⁻¹ is damped by Grimme's formula. All the methods share these terms.", "rates": "Transition-state theory from the free reactants over each saddle, with Eckart's tunnelling. That is in series with their meeting, as hard spheres 5 Å across, and with the products' parting, by detailed balance with such a meeting (or for a single product, with its falling apart at kT/h). They're forward rates, in the limit of high pressure, with any complex in a steady state. An error of 10 kJ/mol changes one eightfold at 300 °C. The shared entropies' error can be tenfold too, and isn't in the spread."}, "known_errors": ["Against measurements on small molecules, ωB97M-V missed three of our five marks. Its reaction enthalpies are off by 7 kJ/mol on average (8%) in 27 cases with no transition metal, which passed, and by 20 (24%) in 14 with one, which missed. Its 16 rates of abstraction are off threefold on average, which passed. Its 12 other rates are off twentyfold, and their changes between like cases by 106%, which missed. The worst are its only two of transition metals: Ti(NMe2)4 with NH3 is ten million times too slow, for no known reason, and Fe(CO)4 with H2, which changes spin, 20,000 times too fast. Its 20 activation energies are off by 7 kJ/mol (42%), which missed. In that order CCSD(T), which lacks that Ti case, is off by 6%, 16%, elevenfold, eightfold and 21%. Four more cases have no calculated rate. Nearly all the rates are of silanes and germanes, and none is of Mo, W, Ru, Rh or Ir, nor of an exchange between centres, a silylation, an addition to an oxo or a transfer of O.", "In 47 random cases with a rate, most of them small, a separate search from other random starts gave one over ten times higher in 1 (2%), by 300,000 times, and over ten times lower in 2.", "DFT refines only the potential's lowest saddle for a stage, unless that fails. "], "molecules": {"Rh(EtCp)(CO)2": {"spin": "singlet", "reacting_bonds": ["Rh–C 2.22 Å, order 0.40; summed over that group's 5 donor atoms, 1.67"], "charges_e": ["Rh +0.21"], "dipole_D": 2.66, "symmetry_number": 1}, "HCl": {"spin": "singlet", "reacting_bonds": ["H–Cl 1.28 Å, order 0.99"], "dipole_D": 1.26, "symmetry_number": 1}, "RhCl(CO)2": {"spin": "singlet", "reacting_bonds": ["Rh–Cl 2.24 Å, order 0.84"], "charges_e": ["Rh +0.27"], "dipole_D": 3.4, "symmetry_number": 1}, "EtCpH": {"spin": "singlet", "reacting_bonds": ["H–C 1.11 Å, order 0.92"], "dipole_D": 0.76, "symmetry_number": 1}}, "reaction_enthalpy_at_298_K_kJ_mol": {"ωB97M-V": 99.9, "PW6B95-D3(BJ)": 100.6, "PBE0-D3(BJ)": 98.3, "r²SCAN-D4": 99.6, "range": "2.3 kJ/mol, 2% of their mean size", "signs": "agree"}, "of_which_zero_point_kJ_mol": 8.0, "reaction_entropy_at_298_K_J_mol_K": 46.8, "ωB97M-V_reaction_free_energy_at_1_bar_kJ_mol": {"100 °C": 82.1, "200 °C": 77.1, "300 °C": 72.3, "400 °C": 67.6}, "paths": [{"whole_spin": "singlet", "tries": 176, "path": "The lowest found. A lower one may exist.", "stages": [{"imaginary_mode_cm-1": "1061i", "enthalpy_over_the_free_reactants_at_298_K_kJ_mol": {"ωB97M-V": 97.8, "PW6B95-D3(BJ)": 92.0, "PBE0-D3(BJ)": 84.5, "r²SCAN-D4": 77.0, "range": "20.8 kJ/mol, 24% of their mean size", "signs": "agree"}, "of_which_zero_point_kJ_mol": -1.7, "entropy_at_298_K_J_mol_K": -146.4, "parting": ["Rh–C 2.23 Å, order 0.41; summed over that group's 5 donor atoms, 1.61", "H–Cl 1.72 Å, order 0.41"], "forming": ["Rh–Cl 3.22 Å, order 0.19", "H–C 1.30 Å, order 0.52"], "charge_on_the_first_reactants_atoms_e": 0.4, "structure_Å": "Rh 0.00 0.00 0.00; C -1.20 -3.81 0.41; H -2.01 -3.97 -0.32; H -1.04 -4.76 0.94; H -0.28 -3.59 -0.16; C -1.53 -2.69 1.39; H -0.74 -2.58 2.15; H -2.45 -2.93 1.95; C -1.73 -1.34 0.77; C -1.91 -1.04 -0.60; H -1.90 -1.76 -1.42; C -2.07 0.38 -0.74; H -2.23 0.92 -1.67; C -1.94 0.95 0.55; H -2.03 2.02 0.77; C -1.83 -0.11 1.57; H -2.46 -0.08 2.47; C 1.47 -1.20 -0.14; O 2.33 -1.94 -0.21; C 1.12 1.47 -0.35; O 1.77 2.38 -0.58; Cl 0.73 -0.41 3.11; H -0.71 -0.09 2.23"}], "lowest_complexes_found": [{"what": "the products' complex", "enthalpy_over_the_free_reactants_at_298_K_kJ_mol": {"ωB97M-V": -25.4, "PW6B95-D3(BJ)": -18.7, "PBE0-D3(BJ)": -24.8, "r²SCAN-D4": -28.5, "range": "9.8 kJ/mol, 40% of their mean size", "signs": "agree"}, "entropy_at_298_K_J_mol_K": -138.2, "parting": ["Rh–C 2.31 Å, order 0.36; summed over that group's 5 donor atoms, 0.72", "H–Cl 4.99 Å, order 0.00"], "forming": ["Rh–Cl 2.32 Å, order 0.73", "H–C 1.10 Å, order 0.92"], "charge_on_the_first_reactants_atoms_e": 0.3}]}], "rates": {"°C": [100, 200, 300, 400], "log10_rate_constant_cm3_per_molecule_and_s": {"ωB97M-V": [-27.8, -24.8, -22.8, -21.4], "PW6B95-D3(BJ)": [-27.0, -24.1, -22.3, -20.9], "PBE0-D3(BJ)": [-25.9, -23.3, -21.6, -20.3], "r²SCAN-D4": [-24.9, -22.5, -20.9, -19.8], "range": [2.9, 2.3, 1.9, 1.6]}, "ωB97M-V_log10_chance_per_collision": [-18.4, -15.4, -13.5, -12.1], "ωB97M-V_limited_at_300_°C_by": "a saddle", "ωB97M-V_tunnelling_factor_at_the_highest_saddle": [1.0, 1.0, 1.0, 1.0]}, "run_times": ["search over shapes, conformers and spins, with the learned potential OrbMol-v2, 4 runs (2 to 21 atoms): 10 to 160 s each on 4 vCPUs (AMD EPYC).", "ωB97X-D3(BJ) relaxations and vibrations, and single points in four functionals, in PySCF (21 atoms): 4,668 s on 8 vCPUs (AMD EPYC).", "ωB97X-D3(BJ) relaxations and vibrations, and single points in four functionals, in PySCF, 2 runs (2 to 17 atoms): 8 to 633 s each on 4 vCPUs (AMD EPYC).", "ωB97X-D3(BJ) relaxations and vibrations, and single points in four functionals, in PySCF (6 atoms): 1,873 s on 16 vCPUs (AMD EPYC).", "search for a reaction's path, with the learned potential OrbMol-v2, 2 runs (23 atoms): 629 to 845 s each on 16 vCPUs (AMD EPYC, Intel Xeon).", "ωB97X-D3(BJ) saddle search and vibrations, and single points in four functionals, in PySCF (23 atoms): 2,347 s on 16 vCPUs (Intel Xeon).", "ωB97X-D3(BJ) relaxation of a complex, its vibrations, and single points in four functionals, in PySCF (23 atoms): 1,795 s on 16 vCPUs (AMD EPYC)."]}